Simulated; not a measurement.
{"title": "Diffusion of Nb through ZrN, as an interstitial", "series": ["Guests in ZrN, between the sites", "Nb in conducting nitrides, between the sites"], "method": "Plane-wave PAW DFT in our DFT code, in a neutral periodic cell of the ideal crystal, of fixed size, at 0 K, with no zero-point energy or spin–orbit coupling. The learned potential PET-OMat-S 1.0 proposed starting structures, and gives none of the values. r²SCAN relaxed them with quicker settings: a 2×2×2 k-mesh, a smearing of 0.2 eV, coarser grids, larger cores for a host's late metals, and plane waves that fade out around 390 eV. r²SCAN's energies are single points at those structures, on a 6×6×6 mesh (interpolated from a coarser one) with that cutoff at 510 eV and a search for lower electronic and magnetic states, and are extrapolated from a smearing of 0.1 eV to none. PBEsol, RPBE and optB86b-vdW gave single points on the coarse mesh, with spin only where r²SCAN has moments and with those structures stretched to each one's own lattice, and take r²SCAN's correction for the mesh.", "search": "The potential found 10 forms and tried 36 paths between them. r²SCAN then made 11 relaxations, screened the saddles that could matter by single points, and made 4 climbing-image elastic bands, from bent starts. No saddle's vibrations were calculated. The search lets the guest push out a host atom that stays near, but adds no other defect to the ideal crystal. This is diffusion through the perfect lattice, while in a real film grain boundaries are often much faster.", "definitions": "The migration barrier is the highest saddle of the lowest path found on which the guest can travel without end, over the defect's lowest form. The highest saddle over the guest's own element is the solution energy plus the barrier. The guest comes from body-centred cubic Nb. A relaxation volume is by how much the defect would swell a free crystal, and directions are on the conventional cell's three axes.", "known_errors": "Interstitials' barriers in compounds haven't been checked against measurements. In tests, a final mesh 1.6 times as dense moved 9 barriers by 0.01 eV on average (0.4% of their size, and 0.03 eV at most), and 21 vacancies' formation energies by 0.03 eV on average (1.4% of their size, and 0.13 eV at most). Cells of twice the size moved 14 barriers by 0.09 eV on average (3.0% of their size, and 0.39 eV at most), and 12 vacancies' formation energies by 0.07 eV on average (2.3% of their size, and 0.29 eV at most). VASP in our DFT code's place moved 7 barriers by 0.01 eV on average (0.3% of their size, and 0.02 eV at most), and 4 vacancies' formation energies by 0.01 eV on average (0.3% of their size, and 0.02 eV at most). The search can miss a lower path or form. Of 53 routes that a test searched again, twice as hard and with other potentials, 4 ended with a saddle or a resting form over 0.1 eV lower, and 2 with one that much higher, by up to 23% of the barrier. ", "host": {"name": "ZrN", "structure": "rock salt", "space_group": "Fm-3m (225)", "r²SCAN lattice constants, Å": [4.586, 4.586, 4.586], "r²SCAN bulk modulus, GPa": 262, "supercell": "128 sites, at least 12.97 Å from their images", "formation energy, eV per atom": {"r²SCAN": -1.94, "PBEsol": -1.94, "RPBE": -1.54, "optB86b-vdW": -1.95}, "r²SCAN mean Bader charges, e": {"Zr": 1.98, "N": -1.98}, "r²SCAN chemical potentials, in eV from the pure elements'": {"Zr-rich (where N vacancies cost nothing)": {"Zr": -0.4, "N": -3.48}, "N-rich (where Zr vacancies cost nothing)": {"Zr": -2.62, "N": -1.26}}}, "values": {"migration barrier, eV": {"r²SCAN": 1.22, "PBEsol": 1.09, "RPBE": 1.11, "optB86b-vdW": 1.12}, "solution energy, eV": {"r²SCAN": 10.24, "PBEsol": 10.26, "RPBE": 9.79, "optB86b-vdW": 10.12}, "highest saddle over the guest's own element, eV": {"r²SCAN": 11.46, "PBEsol": 11.35, "RPBE": 10.89, "optB86b-vdW": 11.24}, "directions": "That barrier is for travel in all three dimensions.", "agreement": "r²SCAN, PBEsol, RPBE and optB86b-vdW put the migration barrier from 1.09 to 1.22 eV, a spread of 11% of r²SCAN's value."}, "rates": {"about": "Each is log₁₀ of a rate in s⁻¹, as ν exp(−E/kT) with that functional's energy. ν is 9.1 THz, the frequency in a sine-shaped well of the limiting hop's r²SCAN height, length and mass. That leaves out the entropy and the number of equivalent hops, which can add two or more decades, and an error of 0.1 eV is 0.75 decades at 400 °C.", "one interstitial's passages over the highest saddle": {"100 °C": {"r²SCAN": -3.5, "PBEsol": -1.8, "RPBE": -2.0, "optB86b-vdW": -2.1}, "400 °C": {"r²SCAN": 3.8, "PBEsol": 4.8, "RPBE": 4.7, "optB86b-vdW": 4.6}, "800 °C": {"r²SCAN": 7.2, "PBEsol": 7.8, "RPBE": 7.8, "optB86b-vdW": 7.7}}}, "the lowest form, in r²SCAN": {"form": "The guest lies off the sites, 1.11 Å from the nearest. Empty or shared site: Zr (1.1 Å from the guest). An atom of Zr (2.2 Å from the guest) lies off the sites, 2.1 Å from an atom of N.", "guest's nearest atoms' distances, Å": {"N": [2.06, 2.06, 2.06], "Zr": [2.22, 2.63, 2.63, 2.63]}, "guest's Bader charge, e": 0.72, "guest's Bader volume, Å³": 13.3, "guest's moment, μB": 0.0, "relaxation volume, Å³": 26.6, "atoms around the guest (x y z from it, Å)": "N -1.89 0.59 0.59; N 0.59 -1.89 0.59; N 0.59 0.59 -1.89; Zr 1.29 1.28 1.28; Zr -1.80 -1.80 0.64; Zr -1.80 0.64 -1.80; Zr 0.64 -1.80 -1.80; N -1.73 -1.73 -1.73; N 0.69 0.69 3.20; N 0.69 3.20 0.69; N 3.21 0.69 0.69; Zr -1.61 0.63 2.89; Zr -1.61 2.89 0.63; Zr 0.63 -1.61 2.89; Zr 0.63 2.89 -1.61; Zr 2.89 -1.61 0.63; Zr 2.89 0.63 -1.61"}, "the highest saddle, in r²SCAN": {"on a hop in which": "the guest moves 0.87 Å", "guest's nearest atoms' distances, Å": {"N": [1.9, 2.22, 2.22, 2.23], "Zr": [2.4, 2.41, 2.41]}, "guest's Bader charge, e": 0.98, "guest's Bader volume, Å³": 12.2, "guest's moment, μB": 0.0, "relaxation volume, Å³": 26.6, "atoms around the guest (x y z from it, Å)": "N -1.10 1.08 1.10; N -0.78 -1.47 -1.48; N 1.48 -1.47 0.78; N 1.47 0.78 -1.47; Zr -1.07 -1.86 1.07; Zr 1.88 1.07 1.06; Zr -1.06 1.07 -1.88; Zr 1.58 -1.58 -1.58; Zr -0.83 3.19 0.83; Zr -3.20 0.84 0.83; Zr -0.83 0.84 3.20"}, "path": {"about": "Energies here are r²SCAN's with the quicker settings, over form A, which is the lowest with the final ones. These hops can be repeated without end, and each round advances the guest by 2.29 Å along [0 1 0] on average.", "forms": {"A": {"energy, eV": 0.0, "form": "The guest lies off the sites, 1.11 Å from the nearest. Empty or shared site: Zr (1.1 Å from the guest). An atom of Zr (2.2 Å from the guest) lies off the sites, 2.1 Å from an atom of N."}, "B": {"energy, eV": 1.14, "form": "The guest lies off the sites, 1.43 Å from the nearest."}}, "hops": [{"from": "A", "to": "B", "in which": "the guest moves 0.87 Å", "top, eV": 1.16}, {"from": "B", "to": "A", "in which": "the guest moves 0.87 Å", "top, eV": 1.16}, {"from": "A", "to": "A", "in which": "an atom of Zr moves 1.29 Å and the guest moves 1.28 Å", "top, eV": 1.0}]}, "run_times": ["r²SCAN relaxation of the perfect supercell, in our DFT code (128 atoms): 57 s on 16 vCPUs (AMD EPYC).", "r²SCAN single points at the full cutoff, on the fine mesh with a search for lower electronic states, and on the coarse mesh, in our DFT code (128 atoms): 1,172 s on 16 vCPUs (Intel Xeon).", "single points in PBEsol, RPBE, optB86b-vdW, in our DFT code (128 atoms): 121 s on 8 vCPUs (AMD EPYC).", "relaxations of a reference crystal or molecule in each functional, in our DFT code, 8 runs (1 to 2 atoms): 6 to 15 s each on 8 vCPUs (AMD EPYC).", "a search for forms and paths with the learned potential PET-OMat-S 1.0, which only proposes structures (129 atoms): 612 s on 8 vCPUs (AMD EPYC).", "a stretch of the search for the lowest path, which is many r²SCAN relaxations and elastic bands, in our DFT code (129 atoms): 130 s on one H100.", "r²SCAN single points at the full cutoff, on the fine mesh with a search for lower electronic states, and on the coarse mesh, in our DFT code, 4 runs (129 atoms): 35 to 42 s each on one H100.", "single points in PBEsol, RPBE, optB86b-vdW, in our DFT code (129 atoms): 24 s on one H100."]}